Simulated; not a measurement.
{"property": "segregation of a dopant, solute or vacancy to a planar fault", "host": "Si", "host_structure": "diamond-cubic", "fault": "intrinsic stacking fault on (1 1 1)", "guest": "interstitial Ar, neutral", "series": ["Interstitials at the intrinsic stacking fault on (1 1 1) in diamond-cubic Si"], "definition": "A segregation energy is that of the cell with the guest at a site, less that with it at the reference, 10.6 Å from the fault's middle. A negative one means that the fault binds the guest. The record is for this charge alone, which needn't be the stable one.", "method": "r²SCAN in VASP 6.6.1, with plane waves and PAW, in a fixed periodic cell of 192 sites, in which the faults lie 25 Å apart and the guest 13.3 Å from its images. The learned potential PET-MAD, which knows no charge, relaxed 17 starts, in the empty spheres and bonds near the fault and far from it. r²SCAN relaxed every atom from 9 starts, among them the potential's lowest forms, shaken and without symmetry. It took the PAW files Si and Ar, and our own optimiser moved the atoms. Any Bader charges are critic2's, on VASP's grid, and any moments are within the PAW spheres. The plane waves had a cutoff of 350 eV, with Gaussian smearing of 0.01 eV, and energies are taken to zero width. The k-mesh was 2×2×1, shifted off Γ. Each final structure was run with and without spin, unless it had closed shells and a gap of over 0.4 eV, and the lower state kept. HSE06 and PBEsol repeated the main sites as single points on r²SCAN's structures, at 350 and 350 eV. The structures were scaled by 0.999 for PBEsol, which brings the pure host to that functional's own volume. HSE06 began from r²SCAN's spin, at the one k-point (¼, ¼, ¼) and with a coarser grid for the orbitals, and its energies add r²SCAN's change from those to its own mesh and grid. There is no spin–orbit coupling, and no vibration or temperature. Neighbours are listed out to 2.87 Å, or to 1.22 times the nearest one's distance if that is more. The clean fault's and the perfect crystal's values are from smaller cells, with their own meshes and cutoffs.", "known_errors": "No segregation energy has been checked against a measurement. Wider or longer cells moved ten guests' energies by 0.003 eV (3%) on average, and at most by 0.019. A search with about three times the starts, and harder shakes, changed one of 32 cases drawn at random by over 0.01 eV: an interstitial H, by 0.08. None of those guests had a lone pair. Any checks and tests that are quoted were made in another program, our DFT code, on like cells. On 33 cases in semiconductors, the two programs' segregation energies differed on average by 0.005 eV (2%) in r²SCAN and 0.004 (2%) in HSE06, and at most by 0.04 of 1.5 eV.", "segregation_energy_on_the_lowest_site_found_in_the_fault's_own_layers_eV": {"r2SCAN": -1.72, "HSE06": -1.677, "PBEsol": -1.571}, "agreement": "The methods agree on the sign. They span 0.149, or 9% of their mean size.", "sites": [{"height_ang": -1.58, "segregation_energy_eV": {"r2SCAN": -1.72, "HSE06": -1.677, "PBEsol": -1.571}, "r2SCAN": {"neighbours_ang": "6 Si at 2.663, 6 Si at 3.007", "bader_charge_e": -0.2, "gap_on_a_mesh_that_misses_the_band_edges_eV": 1.01}}, {"height_ang": -4.34, "segregation_energy_eV": {"r2SCAN": 0.012}, "r2SCAN": {"neighbours_ang": "4 Si at 2.544, 6 Si at 2.820", "bader_charge_e": -0.2, "gap_on_a_mesh_that_misses_the_band_edges_eV": 0.99}}, {"height_ang": -9.85, "segregation_energy_eV": {"r2SCAN": 0.231}, "r2SCAN": {"neighbours_ang": "1 Si at 2.359, 1 Si at 2.674", "bader_charge_e": -0.1, "gap_on_a_mesh_that_misses_the_band_edges_eV": 0.28}}, {"height_ang": -10.63, "role": "the reference", "stands_at_eV": 0.0, "r2SCAN": {"neighbours_ang": "4 Si at 2.544, 3 Si at 2.817, 3 Si at 2.823", "bader_charge_e": -0.2, "gap_on_a_mesh_that_misses_the_band_edges_eV": 1.0}}, {"height_ang": -11.02, "segregation_energy_eV": {"r2SCAN": 0.037}, "r2SCAN": {"neighbours_ang": "2 Si at 2.553, 1 Si at 2.991, 1 Si at 3.009", "bader_charge_e": -0.1, "moment_muB": 0.0, "gap_on_a_mesh_that_misses_the_band_edges_eV": 0.69}}, {"height_ang": -11.4, "segregation_energy_eV": {"r2SCAN": 0.0}, "r2SCAN": {"neighbours_ang": "4 Si at 2.544, 6 Si at 2.819", "bader_charge_e": -0.2, "gap_on_a_mesh_that_misses_the_band_edges_eV": 1.0}}], "relaxation_volume_at_the_reference_from_the_cell's_pressure_r2SCAN_ang3": 25.0, "clean_fault_r2SCAN": {"energy_mJ_per_m2": 55.2, "expansion_along_the_normal_ang": 0.042, "volume_for_each_site_ang3": 20.16}, "perfect_crystal_r2SCAN": {"space_group": "Fd-3m (227)", "unstrained_cell_to_which_the_indices_refer": {"a_ang": 5.44, "b_ang": 5.44, "c_ang": 5.44, "alpha": 90.0, "beta": 90.0, "gamma": 90.0}, "bulk_modulus_at_fixed_shape_and_sites_GPa": 98, "unstrained_gap_on_its_own_denser_mesh_eV": 0.78}, "structures_r2SCAN": {"about": "The atoms are those nearest the guest, in Å from it, with z along the fault's normal.", "cell_ang": [[11.54, -6.663, 0.0], [0.0, 13.325, 0.0], [0.0, 0.0, 25.168]], "at_a_height_of_-1.58_ang": ["Ar 0.000 0.000 0.000", "Si 0.001 -2.361 -1.231", "Si 0.001 -2.363 1.228", "Si -2.044 1.182 -1.230", "Si 2.046 1.182 -1.231", "Si -2.047 1.183 1.228", "Si 2.048 1.184 1.228", "Si 1.950 -1.124 -1.993", "Si -1.949 -1.125 -1.994", "Si 1.949 -1.123 1.996", "Si -1.948 -1.124 1.997", "Si 0.000 2.252 -1.994", "Si 0.000 2.251 1.997"], "at_the_reference": ["Ar 0.000 0.000 0.000", "Si 0.001 0.002 -2.542", "Si -2.073 -1.198 0.857", "Si 0.001 2.396 0.858", "Si 2.076 -1.197 0.857", "Si -1.993 -1.149 -1.624", "Si 0.001 2.304 -1.623", "Si 1.995 -1.149 -1.624", "Si 0.002 -2.296 1.641", "Si -1.989 1.149 1.638", "Si 1.991 1.150 1.639"]}, "run_times": ["r²SCAN relaxation of the perfect crystal, in VASP (2 atoms): 40 s on 16 vCPUs (AMD EPYC).", "r²SCAN relaxation of a fault, with single points of it and of the perfect crystal, in VASP (16 atoms): 158 s on 32 vCPUs (AMD EPYC).", "a search of a guest's sites and forms on the learned potential PET-MAD (192 atoms): 153 s on 16 vCPUs (AMD EPYC).", "r²SCAN runs of the wide cell without a guest, in VASP, 2 runs (192 atoms): 518 to 1,831 s each on 32 vCPUs (AMD EPYC).", "r²SCAN relaxation and single point of a guest at one site, in VASP, 9 runs (193 atoms): 1,296 to 7,856 s each on 32 vCPUs (AMD EPYC).", "HSE06 single points on r²SCAN's structures, in VASP, 2 runs (193 atoms): 1,389 to 1,711 s each on 32 vCPUs (AMD EPYC).", "PBEsol search for the perfect crystal's volume, in VASP (2 atoms): 10 s on 16 vCPUs (Intel Xeon).", "PBEsol single points on r²SCAN's structures, in VASP, 2 runs (193 atoms): 253 to 422 s each on 32 vCPUs (AMD EPYC, Intel Xeon)."]}